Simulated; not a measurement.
{"title": "Electromigration barriers: the Ta vacancy in Al3Ta", "crystal": {"formula": "Al3Ta", "structure": "D022", "space group": "I4/mmm (139)", "r²SCAN conventional cell's edges in Å, and its angles": [3.835, 3.835, 8.504, 90.0, 90.0, 90.0]}, "method": "Plane-wave PAW DFT in our DFT code, in a periodic cell of 108 sites, at the perfect crystal's lattice at 0 K, with no spin–orbit coupling or zero-point energy. The learned potential PET-MAD proposed the starting structures, and gives none of the values. Structures and vibrations are r²SCAN's, without spin, with 0.25 eV of Gaussian smearing and k-points about 0.25 Å⁻¹ apart. Energies are single points on an interpolated mesh that is three times as fine, extrapolated from 0.15 eV of smearing to none, each with a search for lower electronic and magnetic states at 0.39 Å⁻¹. PBEsol and RPBE take those structures, scaled to their own volumes of the crystal. The smooth cutoff's middle is 360 eV in r²SCAN and 360 eV in the others. Each energy is corrected to zero pressure, by r²SCAN's stress and bulk modulus.", "lab_check": "This method missed its lab check. The main method differed from the measured values of 12 energies of vacancies' formation and migration by 12% on average; 5 elements' activation energies of self-diffusion by 3% on average; 5 elements' diffusion coefficients at high temperatures by a factor of 6.9 on average (all too low); 7 tracers' activation energies in compounds by 27% on average (5 too high); and 4 tracers' diffusion coefficients in compounds by a factor of 110 on average (all too low). Those are in Al, Co, Cu, Mo, MoSi2, Ni2Si, Ni3Al, NiAl, TiAl and W, and we found no firm value for Ru, Rh or Ir. Only the compounds' tracers were outside our limits. Compounds were taken as exactly stoichiometric, though a slight excess of one element can move their energies by more than these misses.", "our_tests": "In r²SCAN, in five or six crystals of high symmetry, cells of over twice the size moved 24 single defects' formation energies by 2% on average (0.13 eV at most), and 10 vacancies' barriers by 2% (0.08 eV). One of those cells' 9 searches for an interstitial missed its lowest form, by 0.2 eV. Denser k-points moved such energies by under 1% on average, and prefactors by up to threefold. A second search, on another potential, repeated 20 of 20 defects' barriers, and VASP's single points differed on 13 by under 1% on average (0.04 eV at most). A search can still miss a lower form or route. ", "about": "As this defect travels it carries 1 Ta atom the other way. A migration barrier is the highest saddle of the lowest route found on which the defect advances without end, over the lowest form that has the same atoms, which needn't lie on that route. How much it carries depends on its number too, so the activation energy adds its formation energy, with atoms taken from or given to the bulk. That is an effective energy at 300 °C, with the chemical potentials that the bulk's single defects set at the exact composition. Rates are from classical harmonic transition-state theory, with the forms in equilibrium with each other, and are poor for barriers under about 0.15 eV. All methods use r²SCAN's vibrations of all the free atoms, in which any mode under 1.0 THz counts as that, but for a saddle's unstable one. Diffusion is that of a walk on the listed hops. A hop with no prefactor of its own takes that of r²SCAN's limiting one, and a form with no vibrations of its own takes the entropy of r²SCAN's lowest. The walk's count of parallel paths can be threefold off. The temperatures stand for a working chip, an accelerated test and the hottest step in making its wiring, at zero pressure. The current's force isn't calculated here. Lengths are in Å, volumes in Å³, charges in e and moments in μB. Bader charges are rough, and are left out where the program found their basins unstable.", "search": {"about": "The potential tried hops of near atoms of either element into an empty site, and of two in a chain where one alone fell back. The defect had to stay within about 5 Å across, with at most three further misplaced atoms or empty sites. It sought no saddle over 7 eV. r²SCAN screened the likely hops by single points, and refined the lowest routes by climbing-image elastic bands.", "on the potential": {"forms": 27, "elastic bands": 81}, "in r²SCAN": {"single points": 10, "relaxations": 3, "elastic bands": 2}}, "effective formation energy of its lowest form, eV": {"r²SCAN": 1.41, "PBEsol": 1.29, "RPBE": 1.16, "spread": "0.25 eV, or 19% of their mean size"}, "supercell": [[-11.5058, 0.0, 0.0], [0.0, 11.5058, 0.0], [5.7529, -5.7529, -12.7565]], "perfect crystal, in r²SCAN": {"Al": {"mean Bader charge": 0.44, "mean Bader volume": 12.77}, "Ta": {"mean Bader charge": -1.31, "mean Bader volume": 24.3}}, "forms, with energies over each method's lowest": [{"form": 1, "energy, eV": {"r²SCAN": 0.0, "PBEsol": 0.0, "RPBE": 0.0}, "in r²SCAN": {"parts": [{"part": "Ta vacancy", "neighbours": {"Al": "4 at 2.60, 8 at 2.88"}, "neighbours in the perfect cell": {"Al": "4 at 2.71, 8 at 2.86"}, "neighbours' mean Bader charges": {"Al": 0.26}}], "structure": {"elements, in order": "Al81Ta26", "positions": [[-3.8353, 7.6705, -4.3235], [-1.9026, 7.6705, -6.3691], [-3.8352, -1.9027, -6.3692], [0.0017, 7.6705, -4.2655], [1.9177, 7.6705, -6.3657], [-0.0003, -1.9102, -6.388], [-7.6722, 7.6705, -4.2654], [-5.7679, 7.6706, -6.369], [-7.6701, -1.9102, -6.3881], [-5.7547, 9.5899, 0.001], [-3.8353, 9.5845, -2.1269], [-5.7495, 0.0033, -2.1261], [-3.8353, 0.0017, -4.2655], [-1.9101, -0.0004, -6.3881], [-3.8352, 1.9177, -6.3657], [-1.9159, 9.5899, 0.001], [0.0033, 9.5847, -2.1261], [-1.921, 0.0033, -2.1261], [-0.0017, -0.0018, -4.2532], [1.9177, -0.0009, -6.3794], [-0.0008, 1.9176, -6.3794], [-9.5881, 9.5864, 0.0133], [-7.6739, 9.5848, -2.1261], [-9.5882, 0.0036, -2.1253], [-7.6687, -0.0018, -4.2532], [-5.7603, -0.0004, -6.3881], [-7.6695, 1.9176, -6.3794], [-1.9992, 5.8346, -8.5043], [-0.0003, 5.7453, -10.6206], [-1.9026, -3.8354, -10.6395], [-5.7512, 1.9176, 0.0134], [-3.8352, 1.9176, -2.1261], [-5.7496, 3.8318, -2.126], [-3.8352, 3.8335, -4.2654], [-1.9101, 3.8357, -6.388], [-3.8352, 5.7378, -6.3691], [1.9178, 5.7466, -8.5043], [3.8357, 5.7454, -10.6206], [1.9177, -3.8353, -10.643], [-1.9193, 1.9176, 0.0133], [0.0037, 1.9176, -2.1253], [-1.921, 3.8319, -2.1261], [-0.0018, 3.837, -4.2532], [1.9177, 3.8361, -6.3794], [-0.0003, 5.7454, -6.388], [-5.6712, 5.8346, -8.5044], [-3.8352, 5.7378, -10.6397], [-5.7678, -3.8353, -10.6396], [-9.5881, 1.9176, 0.0716], [-7.6742, 1.9176, -2.1252], [-9.5882, 3.8315, -2.1252], [-7.6688, 3.837, -4.2531], [-5.7603, 3.8357, -6.388], [-7.6701, 5.7454, -6.388], [-1.9992, -1.9994, -8.5044], [-0.0003, -1.9102, -10.6206], [-1.91, -0.0003, -10.6206], [-5.7546, 5.7511, 0.0011], [-3.8353, 5.7565, -2.1269], [-5.7492, 7.6705, -2.1268], [1.9176, -1.9113, -8.5044], [3.8358, -1.9101, -10.6207], [1.9177, -0.0009, -10.6293], [-1.9158, 5.7511, 0.001], [0.0034, 5.7562, -2.1261], [-1.9213, 7.6705, -2.1269], [-5.6711, -1.9992, -8.5044], [-3.8351, -1.9026, -10.6395], [-5.7603, -0.0004, -10.6207], [-9.5881, 5.7546, 0.0134], [-7.6739, 5.7562, -2.126], [-9.5881, 7.6705, -2.126], [-1.9113, 1.9177, -8.5042], [-0.0008, 1.9177, -10.6292], [-1.9101, 3.8357, -10.6206], [1.9178, 1.9176, -8.5043], [3.8362, 1.9176, -10.6293], [1.9177, 3.8361, -10.6293], [-5.759, 1.9175, -8.5043], [-3.8352, 1.9176, -10.643], [-5.7603, 3.8357, -10.6206], [-0.0057, -3.8353, -8.5043], [3.8413, -3.8352, -8.5043], [-5.7486, -1.922, -4.2612], [-3.8351, -0.0058, -8.5044], [-1.9219, -1.922, -4.2613], [-0.0074, -0.0074, -8.5043], [1.9177, -1.9147, -4.2463], [3.8429, -0.0075, -8.5044], [-7.6748, 0.0043, 0.0091], [-5.7559, 1.9176, -4.2463], [-3.8352, 3.8412, -8.5043], [-3.8352, -0.003, -0.0059], [-1.9146, 1.9176, -4.2463], [-0.0073, 3.8428, -8.5043], [0.0043, 0.0043, 0.0091], [1.9176, 1.9176, -4.2482], [3.8429, 3.8427, -8.5043], [-7.6748, 3.8309, 0.0092], [-5.7486, 5.7571, -4.2612], [-3.8352, 3.8382, -0.0059], [-1.922, 5.7572, -4.2613], [0.0043, 3.8309, 0.0091], [1.9176, 5.7498, -4.2462], [-7.6675, 7.6705, -0.0059], [-3.8352, 7.6705, -0.0039], [-0.003, 7.6705, -0.0059]]}}}, {"form": 2, "energy, eV": {"r²SCAN": 3.69, "PBEsol": 3.43, "RPBE": 3.28}, "in r²SCAN": {"parts": ["Ta vacancy", "Al on Ta's site", {"part": "Ta on Al's site", "site's multiplicity and symmetry": "2, 4/mmm"}], "the parts' distances from each other, from an antisite's lattice site": [3.84, 2.71, 2.71]}}, {"form": 3, "energy, eV": {"r²SCAN": 4.16, "PBEsol": 3.8, "RPBE": 3.65}, "in r²SCAN": {"parts": [{"part": "Al vacancy", "site's multiplicity and symmetry": "2, 4/mmm"}, "Al on Ta's site", "Al on Ta's site", {"part": "Ta on Al's site", "site's multiplicity and symmetry": "2, 4/mmm"}], "the parts' distances from each other, from an antisite's lattice site": [2.71, 2.71, 3.84, 3.84, 2.71, 2.71], "other atoms far off any site, with that distance": [["Al", 0.77], ["Al", 0.72]]}}], "hops, with energies likewise": [{"hop": 1, "from form": 2, "to form": 3, "moves": ["Al goes 1.75 Å along about ⟨1-10⟩, from Al's site to Ta's site"], "saddle, eV": {"r²SCAN": 4.16, "PBEsol": 3.8, "RPBE": 3.65}, "note": "Its highest point is an end."}, {"hop": 2, "from form": 1, "to form": 2, "moves": ["Al goes 2.68 Å along about ⟨1-10⟩, from Al's site to Ta's site", "Ta goes 2.51 Å along about ⟨110⟩, from Ta's site to Al's site"], "saddle, eV": {"r²SCAN": 4.5, "PBEsol": 4.17, "RPBE": 3.96}, "r²SCAN Vineyard prefactor from form 1, THz": 250.0}], "directions": {"in the basal plane": {"the hops in one period of r²SCAN's route, each in some orientation and sense": [2, 1, 1, 2], "limiting hop": {"r²SCAN": 2, "PBEsol": 2, "RPBE": 2}, "migration barrier, eV": {"r²SCAN": 4.5, "PBEsol": 4.17, "RPBE": 3.96, "spread": "0.54 eV, or 13% of their mean size"}, "activation energy, with its formation, eV": {"r²SCAN": 5.91, "PBEsol": 5.46, "RPBE": 5.12, "spread": "0.79 eV, or 14% of their mean size"}, "r²SCAN migration volume": 4.2, "rates": {"r²SCAN unstable mode, i THz": 1.5, "r²SCAN Vineyard prefactor from form 1, in the fixed cell, THz": 250.0, "prefactor with thermal expansion, as used, THz": 860.0, "log10 of the passages over one such saddle each way, per second, over the number of defects in the lowest form": {"100 °C": {"r²SCAN": -45.9, "PBEsol": -41.3, "RPBE": -38.5, "spread": 7.4}, "300 °C": {"r²SCAN": -24.6, "PBEsol": -21.7, "RPBE": -19.9, "spread": 4.7}, "400 °C": {"r²SCAN": -18.8, "PBEsol": -16.3, "RPBE": -14.7, "spread": 4.1}}}, "log10 of the defect's own diffusion coefficient at 300 °C, in cm²/s": {"r²SCAN": -39.5, "PBEsol": -36.5, "RPBE": -34.7}, "limiting saddle, in r²SCAN": {"moving atoms": [{"element": "Al", "off the straight line": 0.13, "neighbours": {"Al": "1 at 2.68, 2 at 2.73, 1 at 2.76, 2 at 2.84, 1 at 2.98, 2 at 3.02, 2 at 3.09", "Ta": "1 at 2.69"}, "Bader charge": 0.38, "Bader volume": 14.5}, {"element": "Ta", "off the straight line": 0.1, "neighbours": {"Al": "2 at 2.64, 2 at 2.65, 1 at 2.69, 1 at 2.89, 1 at 2.92", "Ta": "1 at 2.98"}, "Bader charge": -1.46, "Bader volume": 28.1}], "structure": {"elements, in order": "Al81Ta26", "positions": [[-3.8523, 7.6653, -4.2868], [-1.9082, 7.664, -6.2527], [-3.8365, -1.8956, -6.3868], [-0.001, 7.6605, -4.2158], [1.9235, 7.6689, -6.3706], [-0.0016, -1.8855, -6.3761], [-7.6731, 7.6709, -4.2777], [-5.7547, 7.6579, -6.398], [-7.6704, -1.9095, -6.408], [-5.7546, 9.5685, -0.0128], [-3.84, 9.5777, -2.1343], [-5.7514, -0.0043, -2.1479], [-3.8397, 0.0003, -4.2771], [-1.9127, 0.0052, -6.4026], [-3.8273, 1.9294, -6.3769], [-1.9199, 9.5873, 0.0082], [-0.0011, 9.5826, -2.1204], [-1.9192, 0.0017, -2.1258], [-0.0032, 0.0037, -4.2648], [1.9272, 0.0052, -6.3889], [-0.0007, 1.9243, -6.3599], [-9.5941, 9.5757, 0.0077], [-7.6767, 9.5763, -2.1389], [-9.5978, -0.0032, -2.1314], [-7.6732, -0.0123, -4.2694], [-5.7524, -0.0032, -6.3968], [-7.6643, 1.9113, -6.382], [-3.6111, 7.3649, -8.5044], [0.0382, 5.6891, -10.7519], [-1.9083, -3.8418, -10.756], [-5.7538, 1.9076, -0.0364], [-3.8367, 1.9116, -2.1373], [-5.754, 3.8297, -2.1317], [-3.8412, 3.8228, -4.2599], [-1.9046, 3.8683, -6.4272], [-3.8254, 5.6981, -6.3489], [1.7595, 5.8783, -8.5044], [3.8149, 5.7497, -10.6064], [1.9235, -3.8369, -10.6381], [-1.9202, 1.918, 0.0254], [-0.0015, 1.9113, -2.1222], [-1.9239, 3.8234, -2.1133], [-0.0018, 3.8156, -4.2395], [1.9324, 3.8107, -6.3811], [0.0382, 5.6891, -6.2568], [-5.7715, 5.7798, -8.5044], [-3.8254, 5.698, -10.6599], [-5.7547, -3.8478, -10.6108], [-9.6052, 1.9124, 0.0346], [-7.6769, 1.9118, -2.1421], [-9.5929, 3.8248, -2.1179], [-7.6728, 3.8344, -4.2604], [-5.7703, 3.8345, -6.3901], [-7.6909, 5.7497, -6.4024], [-1.7704, -2.0784, -8.5044], [-0.0016, -1.8855, -10.6326], [-1.9128, 0.0052, -10.6062], [-5.7561, 5.7565, 0.0127], [-3.8449, 5.7497, -2.1208], [-5.7544, 7.6642, -2.13], [1.8343, -1.9797, -8.5043], [3.8354, -1.9095, -10.6007], [1.9272, 0.0052, -10.6198], [-1.9204, 5.7406, 0.0173], [0.0015, 5.7485, -2.1042], [-1.9241, 7.6647, -2.1101], [-5.6896, -2.0019, -8.5044], [-3.8366, -1.8956, -10.6219], [-5.7524, -0.0032, -10.6119], [-9.5926, 5.7532, 0.0248], [-7.6721, 5.7547, -2.1264], [-9.5896, 7.6645, -2.1149], [-1.9144, 1.9527, -8.5044], [-0.0007, 1.9243, -10.6488], [-1.9046, 3.8683, -10.5815], [1.9304, 1.9116, -8.5044], [3.8415, 1.9113, -10.6268], [1.9324, 3.8107, -10.6276], [-5.7473, 1.9233, -8.5043], [-3.8273, 1.9294, -10.6318], [-5.7704, 3.8345, -10.6187], [-1.0342, -4.9048, -8.5044], [3.7947, -3.8214, -8.5044], [-5.7526, -1.922, -4.2641], [-3.8071, -0.0231, -8.5044], [-1.9231, -1.9246, -4.2719], [0.0121, 0.0162, -8.5044], [1.8993, -1.9302, -4.2738], [3.8425, -0.0078, -8.5044], [-7.683, -0.012, -0.0181], [-5.7606, 1.9148, -4.2515], [-3.8327, 3.8799, -8.5044], [-3.8344, -0.002, -0.0104], [-1.9233, 1.914, -4.2376], [0.0365, 3.8166, -8.5044], [-0.0032, -0.0025, 0.0058], [1.9253, 1.9107, -4.2312], [3.8081, 3.8549, -8.5044], [-7.676, 3.8283, 0.0197], [-5.756, 5.7504, -4.258], [-3.8536, 3.8227, 0.0216], [-1.9301, 5.7409, -4.2341], [0.0003, 3.8308, 0.0119], [1.9185, 5.7509, -4.2418], [-7.6762, 7.6669, -0.0145], [-3.8276, 7.6636, -0.021], [-0.0077, 7.6677, -0.0008]]}}}, "along c": "The search found no route that advances without end."}, "for reference, copper's vacancy, calculated alike": {"migration barrier, eV": {"r²SCAN": 0.81, "PBEsol": 0.82, "RPBE": 0.69}, "activation energy, with its formation, eV": {"r²SCAN": 1.96, "PBEsol": 2.07, "RPBE": 1.68}}, "run_times": ["r²SCAN relaxation of the crystal, and its stresses in each functional, in our DFT code (4 atoms): 84 s on 16 vCPUs (AMD EPYC).", "r²SCAN relaxation in our DFT code, 4 runs (107 to 108 atoms): 21 to 58 s each on 16 vCPUs (AMD EPYC).", "r²SCAN single point, with a search for lower electronic states, in our DFT code, 2 runs (107 to 108 atoms): 281 to 324 s each on 16 vCPUs (AMD EPYC).", "PBEsol single point, with a search for lower electronic states, in our DFT code, 2 runs (107 to 108 atoms): 162 to 203 s each on 16 vCPUs (AMD EPYC).", "RPBE single point, with a search for lower electronic states, in our DFT code, 2 runs (107 to 108 atoms): 166 to 187 s each on 16 vCPUs (AMD EPYC).", "r²SCAN vibrations in our DFT code, 4 runs (107 to 108 atoms): 13 to 275 s each on one H200.", "search for forms and paths on a learned potential (107 atoms): 650 s on 16 vCPUs (Intel Xeon).", "r²SCAN single points on proposed structures in our DFT code, 2 runs (107 atoms): 159 to 206 s each on 16 vCPUs (AMD EPYC).", "r²SCAN climbing-image elastic band in our DFT code, 2 runs (107 atoms): 15 to 36 s each on one H200.", "r²SCAN single point, with a search for lower electronic states, in our DFT code, 3 runs (107 atoms): 19 to 32 s each on one H200.", "PBEsol single point, with a search for lower electronic states, in our DFT code, 3 runs (107 atoms): 13 to 24 s each on one H200.", "RPBE single point, with a search for lower electronic states, in our DFT code, 3 runs (107 atoms): 12 to 17 s each on one H200."]}